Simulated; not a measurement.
{"property": "segregation of a dopant, solute or vacancy to a planar fault", "host": "GaSb", "host_structure": "zinc-blende", "fault": "coherent twin boundary on (1 1 1)", "guest": "interstitial Na, at a charge of +1", "series": ["Interstitials at the coherent twin boundary on (1 1 1) in zinc-blende GaSb"], "definition": "A segregation energy is that of the cell with the guest at a site, less that with it at the reference, 6.7 Å from the fault's middle. A negative one means that the fault binds the guest. The twin is a rotated one, which keeps the crystal's polarity. The cell has a uniform background of opposite charge, and no free carriers. The record is for this charge alone, which needn't be the stable one. The fault is polar: in r²SCAN an electron's potential energy steps by −0.009 eV across it, as the height rises towards the cation face. So a positive guest lies 0.009 eV higher anywhere above the fault, until free carriers screen the step. Its energies are shifted to count from the crystal on the other side, with the repeated cell's own field taken out. Every method takes r²SCAN's step, so they agree more than they otherwise would.", "method": "r²SCAN, with plane waves and PAW, in a fixed periodic cell of 240 sites, in which the faults lie 18 Å apart and the guest 15.0 Å from its images. The learned potential PET-MAD, which knows no charge, relaxed 25 starts, in the empty spheres and bonds near the fault and far from it. r²SCAN relaxed every atom from 19 starts, among them the potential's lowest forms, shaken and without symmetry. The plane waves faded out smoothly about a cutoff of 360 eV, with Gaussian smearing of 0.01 eV, and energies are taken to zero width. The k-mesh was 2×2×1, shifted off Γ. The DFT code's search for lower electronic states ran on each final structure, and included magnetic ones. HSE06 and PBEsol repeated the main sites as single points on r²SCAN's structures, at 300 and 300 eV. The structures were scaled by 0.997 for PBEsol, which brings the pure host to that functional's own volume. There is no spin–orbit coupling, and no vibration or temperature. Neighbours are listed out to 3.24 Å, or to 1.22 times the nearest one's distance if that is more.", "known_errors": "No segregation energy has been checked against a measurement. Wider or longer cells moved ten guests' energies by 0.003 eV (3%) on average, and at most by 0.019. A search with about three times the starts, and harder shakes, changed one of 32 cases drawn at random by over 0.01 eV: an interstitial H, by 0.08. None of those guests had a lone pair.", "segregation_energy_on_the_lowest_site_found_in_the_fault's_own_layers_eV": {"r2SCAN": -0.234, "HSE06": -0.235, "PBEsol": -0.236}, "agreement": "The methods agree on the sign. They span 0.002, or 1% of their mean size.", "sites": [{"height_ang": -0.13, "segregation_energy_eV": {"r2SCAN": -0.234, "HSE06": -0.235, "PBEsol": -0.236}, "r2SCAN": {"neighbours_ang": "3 Ga at 2.894, 3 Sb at 2.995, 3 Sb at 3.274, 3 Ga at 3.456", "bader_charge_e": 0.82, "gap_on_a_mesh_that_misses_the_band_edges_eV": 1.02}}, {"height_ang": 3.11, "segregation_energy_eV": {"r2SCAN": -0.009}, "r2SCAN": {"neighbours_ang": "4 Ga at 2.799, 6 Sb at 3.108", "bader_charge_e": 0.8, "gap_on_a_mesh_that_misses_the_band_edges_eV": 1.01}}, {"height_ang": -3.11, "segregation_energy_eV": {"r2SCAN": 0.285}, "r2SCAN": {"neighbours_ang": "4 Sb at 2.808, 6 Ga at 3.110", "bader_charge_e": 0.79, "gap_on_a_mesh_that_misses_the_band_edges_eV": 1.02}}, {"height_ang": -3.98, "segregation_energy_eV": {"r2SCAN": -0.011}, "r2SCAN": {"neighbours_ang": "4 Ga at 2.800, 3 Sb at 3.103, 3 Sb at 3.112", "bader_charge_e": 0.8, "gap_on_a_mesh_that_misses_the_band_edges_eV": 1.03}}, {"height_ang": 3.99, "segregation_energy_eV": {"r2SCAN": 0.297}, "r2SCAN": {"neighbours_ang": "4 Sb at 2.808, 3 Ga at 3.104, 3 Ga at 3.113", "bader_charge_e": 0.79, "gap_on_a_mesh_that_misses_the_band_edges_eV": 1.03}}, {"height_ang": 6.65, "role": "the reference", "stands_at_eV": 0.008, "r2SCAN": {"neighbours_ang": "4 Ga at 2.798, 6 Sb at 3.108", "bader_charge_e": 0.8, "gap_on_a_mesh_that_misses_the_band_edges_eV": 1.03}}, {"height_ang": -6.65, "segregation_energy_eV": {"r2SCAN": 0.3}, "r2SCAN": {"neighbours_ang": "4 Sb at 2.808, 6 Ga at 3.109", "bader_charge_e": 0.79, "gap_on_a_mesh_that_misses_the_band_edges_eV": 1.03}}, {"height_ang": -7.53, "segregation_energy_eV": {"r2SCAN": 0.001}, "r2SCAN": {"neighbours_ang": "4 Ga at 2.798, 5 Sb at 3.108, 1 Sb at 3.111", "bader_charge_e": 0.8, "gap_on_a_mesh_that_misses_the_band_edges_eV": 1.03}}], "clean_fault_r2SCAN": {"energy_mJ_per_m2": 21.5, "expansion_along_the_normal_ang": 0.014, "volume_for_each_site_ang3": 28.85}, "perfect_crystal_r2SCAN": {"space_group": "F-43m (216)", "unstrained_cell_to_which_the_indices_refer": {"a_ang": 6.132, "b_ang": 6.132, "c_ang": 6.132, "alpha": 90.0, "beta": 90.0, "gamma": 90.0}, "bulk_modulus_at_fixed_shape_and_sites_GPa": 54, "unstrained_gap_eV": 0.42}, "structures_r2SCAN": {"about": "The atoms are those nearest the guest, in Å from it, with z along the fault's normal.", "cell_ang": [[13.009, -7.511, 0.0], [0.0, 15.021, 0.0], [0.0, 0.0, 35.433]], "at_a_height_of_-0.13_ang": ["Na 0.000 0.000 0.000", "Ga -2.267 1.310 -1.233", "Ga 0.001 -2.617 -1.234", "Ga 2.268 1.309 -1.233", "Sb -2.243 1.295 1.505", "Sb 2.243 1.294 1.505", "Sb 0.000 -2.590 1.505", "Sb -2.178 -1.257 -2.096", "Sb 0.000 2.515 -2.096", "Sb 2.179 -1.258 -2.096", "Ga -0.001 2.513 2.371", "Ga -2.177 -1.258 2.371", "Ga 2.176 -1.258 2.371"], "at_the_reference": ["Na 0.000 0.000 0.000", "Ga -2.284 -1.319 -0.936", "Ga -0.001 2.637 -0.936", "Ga 2.284 -1.319 -0.936", "Ga -0.001 0.000 2.800", "Sb -2.198 -1.269 1.792", "Sb 0.000 2.538 1.792", "Sb 2.198 -1.269 1.792", "Sb 2.196 1.268 -1.801", "Sb 0.000 -2.536 -1.801", "Sb -2.196 1.268 -1.801"]}, "run_times": ["r²SCAN relaxation of the perfect crystal, in the DFT code (2 atoms): 9 s on 8 vCPUs (AMD EPYC).", "r²SCAN relaxation of a fault, with single points of it and of the perfect crystal, in the DFT code, 2 runs (20 to 40 atoms): 244 to 371 s each on 16 vCPUs (AMD EPYC, Intel Xeon).", "a search of a guest's sites and forms on the learned potential PET-MAD (240 atoms): 209 s on 16 vCPUs (AMD EPYC).", "r²SCAN runs of the wide cell without a guest, in the DFT code, 2 runs (240 atoms): 132 to 748 s each on 16 vCPUs (Intel Xeon).", "r²SCAN relaxation and single point of a guest at one site, in the DFT code, 19 runs (241 atoms): 939 to 5,180 s each on 16 vCPUs (AMD EPYC, Intel Xeon).", "HSE06 single points on r²SCAN's structures, in the DFT code (241 atoms): 86 s on one H100.", "PBEsol search for the perfect crystal's volume, in the DFT code (2 atoms): 5 s on 8 vCPUs (AMD EPYC).", "PBEsol single points on r²SCAN's structures, in the DFT code, 2 runs (241 atoms): 19 to 25 s each on one H100."]}